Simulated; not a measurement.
{"property": "local vibrational modes of a defect", "host": "diamond", "formula": "C", "defect": "Ge on a site of C paired with an interstitial H", "symbol": "Ge_C–H_i", "charge": "+1", "space_group_of_the_host": "Fd-3m", "series": ["Local modes of an interstitial H paired with another defect, in diamond", "Local modes of Ge_C–H_i in diamond, by charge", "Local modes of Ge_C–H_i(+1) across hosts"], "method": "Every value is calculated by DFT, and not measured, in the plane-wave PAW program VASP 6.6.1, and is in the meta-GGA r²SCAN unless it's under another method's name. The cell has 216 sites, on the lattice of r²SCAN in our DFT code, with one mean-value k-point, a cutoff of 500 eV and the PAW files C_GW_new, Ge_d and H_GW. Its charge has a uniform background, and its forces no correction for that. Each run began with a rough one in PBEsol, from neutral atoms, whose mismatch in charge can set off a BRMIX warning there. The form and spin that it starts from were the lowest at this charge in HSE06, in a search of many sites, shapes and spins in our DFT code, on an earlier build, in which this charge is stable for some Fermi levels. That leaves out states whose carrier spreads into the host's bands. Such a search misses a lower form in about 4% of cases. r²SCAN relaxed that start, and moved the light atom (H#1) by ±0.02 Å along three axes. The other force constants began as the perfect supercell's in r²SCAN, with guessed springs for new bonds. Those that a local mode needs were then calculated, by further moves along it, until at least 95% of it lay along calculated moves. That analysis is by our own code. To compare methods, r²SCAN, the screened hybrid HSE06 and the GGAs PBEsol and RPBE were each set to relax the defect in a cell of 96 sites with one k-point, and to move it there along the highest of those modes, up to three (only the highest of a degenerate set), allowing for a small change in their shape. All keep that one lattice. Each method's own would change its values. A stretch's anharmonic levels solve Schrödinger's equation on r²SCAN's curve along that mode alone. That leaves out its coupling to bends, rotation and the neighbours' own motion, which matters most for H between two atoms or in a strong hydrogen bond. There is no dispersion term, spin–orbit coupling, temperature or zero-point expansion of the lattice.", "lab_check": "For modes of H, r²SCAN passed a check against 43 measured lines, mostly stretches, in Si, Ge, III–V and II–VI compounds and oxides. Taking the anharmonic fundamental where one is given, it was 3.3% off on average and 12% at worst, and its changes between defects in one host were 15% off, with the right sign in all 61 that were over 3%. Ten of those stretches have only a harmonic value, which was 5% too high on average. With the same anharmonic shifts, HSE06 was about 4% off (mostly too high), PBEsol 6% (mostly too low) and RPBE 3%. Over both H and heavier atoms, 45 isotope shifts were 4.6% off. Most of the measured lines were read in abstracts, reviews and tables, and no mode in a gap of the host's bands was among them.", "known_error": "Most defects' modes in such crystals differ by under 3% between this cell and a smaller one. But among those for which the smaller was given up, as here, they differed by up to 15%, and no cell larger than this one was tried. Harder PAW files at 950 eV changed 115 defects' modes by 0.5% on average and 7% at most. Moving every atom changed three defects' by at most 0.2%. A mode near a band's edge can count as local in one cell and not in another, and one can be missed if it's weakly localised, above all in a gap, or if it lies mostly on a displaced neighbour. Under 1,000 cm⁻¹ HSE06's values, which come from its forces, are now and then rough. ", "definitions": "A local mode here lies outside the perfect crystal's phonon bands (over 1% above their top, or in a gap and 2.5% clear of them), and has at least 30% of its kinetic energy on the light atoms and their neighbours. The defect's other atoms may have modes of their own, which are given apart, and only where they were calculated and lie over 2% above the bands. The point group is that of the atoms within about 3 Å of the defect, to 0.05 Å. Modes that it makes degenerate are given as one, at their mean, since the cell's shape and its k-points can split them, and can lower the point group too. Wavenumbers are harmonic unless they're called anharmonic, and are for each element's commonest isotope. Whether a mode shows in infrared absorption or Raman scattering isn't calculated. A light atom's force constants and own wavenumbers are with every other atom held, along its three principal axes, and aren't lines of a spectrum. Its quartiles are those of the wavenumbers among which its kinetic energy along that axis is shared once all atoms move. Inside the host's bands these are rough, since they rest mostly on the perfect crystal's force constants, and are no sharp lines. A small v is a vacancy.", "notes": ["A smaller cell, of 96 sites, was tried first and given up. A light atom's bond came out 0.6% off the search's."], "structure_in_r²SCAN": {"shape": "One Ge lies on a 4-fold site of C, with 4 C at 1.77 to 1.79 Å. One H lies between the sites, with 2 C at 1.12 to 1.15 Å. Those two atoms are 2.40 Å apart. Of the host's other atoms, these have drawn apart: C–C from 1.54 to 2.15 Å.", "point_group": "C1", "atoms_Å": {"H#1": "0.000 0.000 0.000", "C#2": "0.447 -0.520 0.885", "C#3": "-0.812 0.760 -0.300", "Ge#4": "-0.608 -1.242 -1.958"}, "largest_force_left_eV/Å": 0.008}, "electrons_in_r²SCAN": {"net_spin_μB": 0, "least_gap_within_one_spin_at_the_k_point_eV": 1.66, "energies_of_other_net_spins_above_it_unrelaxed_with_96_sites_and_one_k_point_eV": {"2 μB": 2.23}}, "top_of_the_host's_phonon_bands_in_r²SCAN": "1349 cm⁻¹, from the force constants of a perfect cell of 216 sites.", "local_modes": [{"r²SCAN_wavenumber_cm⁻¹": 3141, "degeneracy": 1, "lies": "133% above the host's phonon bands", "motion": "H#1 moves to and fro between C#2 and C#3, lengthening one distance as it shortens the other: an asymmetric stretch.", "shares_of_its_kinetic_energy": {"H#1": 0.97}, "moves_for_a_longest_of_1": {"H#1": "-0.56 0.57 -0.61"}, "changes_of_bonds_with_those_moves": {"H#1–C#2": 1.0, "H#1–C#3": -0.94}, "direction_of_H#1's_move": "2° from a ⟨111⟩ direction", "isotopes_in_r²SCAN": [{"change": "D in place of H at H#1", "wavenumber_cm⁻¹": 2251, "shift_cm⁻¹": -889.4, "ratio_of_H's_to_D's": 1.395}], "anharmonic_in_r²SCAN": {"fundamental_cm⁻¹": "not given, as the stretch pulls on the neighbours too hard for one coordinate to describe it, which makes its harmonic value rough too", "change_in_C#2–H#1_in_Å_and_energy_in_eV": ["-0.259 1.675", "-0.130 0.348", "0.000 0.000", "0.130 0.313", "0.259 1.352"]}, "by_method_with_96_sites_and_one_k_point_cm⁻¹": {"r²SCAN": 3121, "HSE06": 2982, "PBEsol": 2837, "RPBE": 2998}, "methods'_range_as_%_of_their_mean": 9.5}, {"r²SCAN_wavenumber_cm⁻¹": 1640, "degeneracy": 1, "lies": "22% above the host's phonon bands", "shares_of_its_kinetic_energy": {"H#1": 0.59, "C#2": 0.18, "C#3": 0.18}, "moves_for_a_longest_of_1": {"H#1": "0.51 -0.37 -0.78", "C#2": "0.07 -0.09 0.11", "C#3": "-0.11 0.11 -0.04"}, "changes_of_bonds_with_those_moves": {"H#1–C#2": 0.4, "H#1–C#3": 0.56}, "direction_of_H#1's_move": "17° from a ⟨111⟩ direction", "isotopes_in_r²SCAN": [{"change": "D in place of H at H#1", "wavenumber_cm⁻¹": 1410, "shift_cm⁻¹": -229.4, "ratio_of_H's_to_D's": 1.163}], "by_method_with_96_sites_and_one_k_point_cm⁻¹": {"r²SCAN": 1717, "HSE06": 1872, "PBEsol": 1835, "RPBE": 1757}, "methods'_range_as_%_of_their_mean": 8.7}], "light_atoms_in_r²SCAN": [{"atom": "H#1", "neighbours_Å": {"C#2": 1.119, "C#3": 1.152}, "angle_between_them_°": 143, "principal_axes": [{"axis": "-0.56 0.57 -0.60", "force_constant_eV/Å²": 35.7, "own_wavenumber_cm⁻¹": 3104, "quartiles_cm⁻¹": [3140, 3140, 3140]}, {"axis": "-0.49 0.36 0.79", "force_constant_eV/Å²": 6.65, "own_wavenumber_cm⁻¹": 1340, "quartiles_cm⁻¹": [640, 1640, 1640]}, {"axis": "0.67 0.74 0.08", "force_constant_eV/Å²": 1.0, "own_wavenumber_cm⁻¹": 520, "quartiles_cm⁻¹": [330, 330, 480]}], "harmonic_zero_point_energy_saved_by_D_meV": 86}], "bonds_by_method_with_96_sites_and_one_k_point_Å": {"mean from H#1 to C#2 and C#3": {"r²SCAN": 1.136, "HSE06": 1.146, "PBEsol": 1.16, "RPBE": 1.145}}, "host_crystal": {"primitive_cell_Å": ["0.0000 1.7799 -1.7799", "-1.7799 -1.7799 0.0000", "0.0000 1.7799 1.7799"], "supercell_matrices": {"216 sites": [[-3, 0, 3], [-3, 0, -3], [-3, -6, -3]], "96 sites": [[2, 4, 4], [0, 4, 1], [-2, 0, 3]]}}, "run_times": ["r²SCAN relaxation, force constants and local modes, in VASP, in the small cell (97 atoms): 1,204 s on 16 vCPUs (AMD EPYC).", "r²SCAN relaxation, force constants and local modes, in VASP, in the main cell (217 atoms): 2,277 s on 16 vCPUs (AMD EPYC).", "r²SCAN relaxation and displacements, in VASP, in the small cell (97 atoms): 546 s on 16 vCPUs (Intel Xeon).", "HSE06 relaxation and displacements, in VASP, in the small cell (97 atoms): 1,240 s on 16 vCPUs (AMD EPYC).", "PBEsol relaxation and displacements, in VASP, in the small cell (97 atoms): 277 s on 16 vCPUs (AMD EPYC).", "RPBE relaxation and displacements, in VASP, in the small cell (97 atoms): 160 s on 16 vCPUs (Intel Xeon).", "r²SCAN single point at another spin, in VASP, in the small cell (97 atoms): 83 s on 16 vCPUs (AMD EPYC)."]}